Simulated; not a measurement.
{"formula": "CaAl4S7", "space_group": "Pmn2_1", "property": "effective masses", "method": {"name": "r²SCAN without spin–orbit coupling or phonons, as the bare bands' conductivity masses, averaged over each edge's carriers at 300 K", "program": "The DFT code and BoltzTraP2 26.3.1", "known_error": "We have no test on bands as narrow as its holes', whose masses depend strongly on the functional, and whose real carriers often hop as small polarons, while in our tests the electrons' masses of 12 semiconductors were 8% off HSE06's."}, "notes": ["A carrier's mass is the harmonic mean over directions.", "The distance to the next band is the least at one k-point, among the states within 0.1 eV of the edge.", "Values are capped at 50 mₑ. A heavier mass is only rough, and the interpolation's noise can make it far too light.", "Coordinates of k are in the reciprocal axes of the conventional cell.", "The remaining notes are on the crystal's structure and ground state.", "The gap in r²SCAN is typically 20 to 30% too narrow, by our tests."], "caution": "Some of these results are doubtful; see the notes after them.", "values": {"electron_mass_mₑ": 0.78, "electron_masses_by_direction_mₑ": {"along a": 0.4, "along c": 1.1, "along b": 2.1}, "electron_density_of_states_mass_mₑ": 0.93, "effective_density_of_conduction_states_at_300_K_per_cm3": 2.3e+19, "conduction_bottom_at": "Γ", "distance_to_the_next_conduction_band_eV": 0.22, "hole_mass_mₑ": 3.2, "hole_masses_by_direction_mₑ": {"along c": 1.2, "along a": 19, "along b": "over 50"}, "hole_density_of_states_mass_mₑ": 9.0, "effective_density_of_valence_states_at_300_K_per_cm3": 6.8e+20, "valence_top_at": "near k = (0, 0.3, 0)", "distance_to_the_next_valence_band_eV": 0.0}, "structure": {"cell": {"a": 15.119, "b": 6.263, "c": 6.065}, "sites": [["Ca", "2a", 0, 0.0793, 0], ["Al", "4b", 0.1203, 0.6522, 0.2228], ["Al", "4b", 0.2493, 0.8352, 0.7341], ["S", "2a", 0, 0.812, 0.3603], ["S", "4b", 0.1184, 0.7286, 0.8612], ["S", "4b", 0.1191, 0.3064, 0.3114], ["S", "4b", 0.2448, 0.8176, 0.3543]], "relaxed_in": "r²SCAN", "starting_structure": "a guess, made by putting other elements into another crystal's structure, and relaxing or resizing it with learned potentials"}, "ground_state": {"method": "r²SCAN", "program": "dft", "energy_above_hull_meV_per_atom": 53, "magnetic_order": "none"}, "notes_on_the_results": {"notes": ["Holes, whose edge lies at a point near k = (0, 0.3, 0): 1.16 mₑ along c, 19.3 along a and 62 along b, with a harmonic mean of 3.22. Their density-of-states mass, with all bands and valleys, is 9.00 mₑ. At the edge's own wavevector, the next band lies 0.03 eV lower. Among the states within 0.1 eV of the edge, that vertical distance falls to zero.", "HSE06 puts the valence top at zone-boundary point k = (0.5, 0, 0), so the holes' masses may differ from these."]}, "run_times": {"this_property": ["r²SCAN single point with band energies, 6 runs (24 atoms, 18 k-points): from 16 s (bands at 27 k-points) to 75 s (bands at 320 k-points) on 16 vCPUs (AMD EPYC), summing to 4.8 min.", "r²SCAN single point with band energies (24 atoms, 18 k-points, bands at 1 k-point): 22 s on 4 vCPUs (AMD EPYC).", "BoltzTraP2, band interpolation and Boltzmann transport (24 atoms, 11 bands, 492 irreducible k-points): 11 s on 4 vCPUs (AMD EPYC).", "Together these used 79 vCPU-minutes."]}}